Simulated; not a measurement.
{"formula": "Li5MnN4", "space_group": "Pmmn", "property": "effective masses", "method": {"name": "r²SCAN without spin–orbit coupling or phonons, as the bare bands' conductivity masses, averaged over each edge's carriers at 300 K", "program": "The DFT code and BoltzTraP2 26.3.1", "known_error": "We have no test on the edges of a gap that may lie between d levels, whose masses depend strongly on the functional."}, "notes": ["A carrier's mass is the harmonic mean over directions.", "The distance to the next band is the least at one k-point, among the states within 0.1 eV of the edge.", "The remaining notes are on the crystal's structure and ground state.", "The gap in r²SCAN is typically 20 to 30% too narrow, by our tests."], "structure": {"origin_choice": 2, "cell": {"a": 6.339, "b": 6.436, "c": 4.796}, "sites": [["Li", "2a", 0.25, 0.25, 0.1828], ["Li", "8g", 0.0072, 0.5482, 0.2563], ["Mn", "2b", 0.25, 0.75, 0.7801], ["N", "4e", 0.25, 0.53, 0.9736], ["N", "4f", 0.5285, 0.25, 0.4145]], "relaxed_in": "r²SCAN", "starting_structure": "a guess, made by putting other elements into another crystal's structure, and relaxing or resizing it with learned potentials"}, "values": {"electron_mass_mₑ": 1.8, "electron_masses_by_direction_mₑ": {"along c": 1.3, "along b": 2.1, "along a": 2.4}, "electron_density_of_states_mass_mₑ": 1.8, "effective_density_of_conduction_states_at_300_K_per_cm3": 6.1e+19, "conduction_bottom_at": "Γ", "distance_to_the_next_conduction_band_eV": 0.11, "hole_mass_mₑ": 1.5, "hole_masses_by_direction_mₑ": {"along a": 1.1, "along b": 1.3, "along c": 2.6}, "hole_density_of_states_mass_mₑ": 1.5, "effective_density_of_valence_states_at_300_K_per_cm3": 4.5e+19, "valence_top_at": "Γ", "distance_to_the_next_valence_band_eV": 0.13}, "ground_state": {"method": "r²SCAN", "program": "dft", "energy_above_hull_meV_per_atom": 19, "magnetic_order": "none"}, "run_times": {"this_property": ["r²SCAN single point with band energies, 5 runs (20 atoms, 48 k-points): from 8 s (bands at 60 k-points) to 17 s (bands at 320 k-points) on 16 vCPUs, summing to 65 s.", "BoltzTraP2, band interpolation and Boltzmann transport (20 atoms, 8 bands, 420 irreducible k-points): 7 s on 4 vCPUs (AMD EPYC).", "Together these used 18 vCPU-minutes."]}}